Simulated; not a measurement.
{"film": "amorphous In–Ga–Zn oxide (In:Ga:Zn = 3:1:1)", "defect": "an added N₂ molecule", "series": "N₂ molecules in amorphous In–Ga–Zn oxide (In:Ga:Zn = 3:1:1), from site to site", "method": "Plane-wave PAW DFT in our DFT code, at the one k-point (¼, ¼, ¼) and at the film's own fixed lattice. r²SCAN found the structures, with the middle of a smooth cutoff at 330 eV in the searches and then at 540 eV. HSE06, DD-PBE0 and HISS are single points at those structures, at 510 eV. DD-PBE0 has 1/ε∞ = 0.26 of exact exchange, by the film's calculated ε∞, and HISS is a double range-separated hybrid. An even number of electrons was relaxed without spin, and then tested for a lower magnetic state in r²SCAN, but not in the hybrids. \"HSE06, relaxed\" is no single point, but has each structure converged again in HSE06. At each charge DFT relaxed starting structures about the site. Where a first round of those gave a form of the wanted sort, with an even number of electrons, a learned potential proposed more. The lowest form of that sort was taken, which needn't be the lowest in the cell. Where hops were searched, it then settled, step by step, into any lower minimum that it reaches with its charge kept, either over less than 0.2 eV or, if that minimum is no hop away, by a way no higher than its lowest hop. The film wasn't annealed about it. Only whole, neutral N₂ was searched. The first starts lay within about 3.5 Å of the chosen O, and were followed wherever they relaxed to. No dispersion correction was added, which would lower a molecule's energy in the film. Its turning and rattling are treated as harmonic vibrations, which is crude in a wide void. A hop moves the defect by over 1.5 Å, or changes which anions are bonded to each other. It keeps its charge all the way, and in r²SCAN has a barrier back of at least 0.15 eV. Ways on which the charge leaves for a band weren't aimed at, and don't count. A hop may only cross the void that it's in, and leaving that can take several times as much, so the lowest doesn't show how mobile it is. It starts beside its cell's widest void, so the barriers to leaving that are probably higher than those between narrower places. A hop's barrier is r²SCAN's highest saddle over the start, with no zero-point energy or correction for images. Where it has several, those within 0.1 eV of that one were tested too, and some lower ones, as where its prefactor is large. Its rate adds the waiting time over any of them that lengthens the wait by a quarter or more in some method. An untested one may still be the slowest. A rate is along that one way, and counts no time in any minimum but the start. A hop's end may fall further. A single hop may be undone, so these aren't the activation energies of diffusion. Climbing-image nudged elastic bands (NEBs) ran towards the likeliest neighbouring minima. A saddle was sought at each hump, and any that converged was relaxed down both sides, until saddles, or NEBs with no hump, joined the two ends, or a few rounds had run. The lowest hops found are given, with each sort of end in turn. Rates are from harmonic transition-state theory with quantum modes and no thermal expansion, times Skodje and Truhlar's tunnelling factor for a parabolic barrier. A prefactor is one saddle's rate divided by exp(−barrier/kT), so it includes the zero-point energy, which the barrier leaves out. Every method's rate has r²SCAN's prefactor, in which any other mode within 15 cm⁻¹ of zero counts as 15. The modes are the whole cell's, at the lower cutoff. Structures and charges are r²SCAN's. A way that was still unjoined after a few rounds of NEBs was dropped, unless those put it under every joined hop, in which case more were run. In, Ga and Zn count as bonded to O, F or N within 2.65, 2.35 and 2.5 Å, and to Cl within 0.35 more. Two anions are bonded within 2.1 Å, or 2.3 with Cl. A metal's count of O leaves out an added O₂. Its bond to O is broken or made if it passes that length by 0.15 Å on both sides.", "film's_making": "The film is modelled by 8 cubic, periodic and stoichiometric cells of 168 atoms, with no surface and no hydrogen of their own. A learned potential cooled each from a melt, at 10 K/ps from 1,900 to 700 K, at no pressure. r²SCAN relaxed the cells to zero pressure, though a cube keeps a shear stress of about 1 GPa, and aged them: it put a vacancy (neutral, and +2) or a proton at each O, or a hydride beside each metal atom, relaxed, undid that and relaxed again, and kept any form that was over 0.04 eV lower with no O–O or metal–metal bond. A wider search can still find lower ones. A sputtered or ALD film isn't made so, and its structure may differ.", "known_errors": "At 14 sites of seven such defects in two compositions, r²SCAN's search was repeated with about twice the starts and paths. Two, of F and Cl in an O's place, found lower starts and hadn't ended. Of the others' 14 lowest barriers, eight stayed within 0.05 eV, and six fell, by 3 to 23%, so a lower hop is often missed. Converged again in cells four times as large, in r²SCAN at the lower cutoff, 13 barriers moved by 0.06 eV (root mean square; 4% of their mean), and one of them by about 20%. Another, which moves 26 atoms, didn't converge there. At the same structures, 94 r²SCAN barriers, none of them O₂'s, differed in VASP by 0.05 eV (root mean square; 4% of their mean), and the oxide ion's by 9%. Against the RPA at the same structures, 131 barriers of F, Cl, N₂ and the oxide ion differed by 8% in r²SCAN, 4% in HSE06, 5% in DD-PBE0 and 14% in HISS (root mean squares, over their mean of 1.3 eV). These defects' prefactors weren't tested, and nor was the harmonic approximation.", "lab_check": "We know of no measured barrier or rate that is surely this defect's, so these values are unchecked.", "cell": {"atoms": "In42 Ga14 Zn14 O98", "side_Å": 13.01, "film's_density_g/cm³": 6.27}, "site": "cell 1, site 111, an O that was chosen beside its cell's widest void", "charges": [{"charge": "0", "start": {"it_is": "an N₂ molecule", "bonds": ["N–N at 1.094 Å"], "its_anions": [{"atom": "N", "its_metals_(and_how_many_O_each_has)": "none", "Bader_charge_e": -0.03}, {"atom": "N", "its_metals_(and_how_many_O_each_has)": "none", "Bader_charge_e": -0.06}]}, "search": "12 relaxations at neighbouring places, 9 NEBs and 5 saddles, some of which may be the same", "hops": [{"hop": "N₂ moves to another place", "its_move_Å": 4.06, "saddles_on_the_way": 2, "film's_change": {"furthest_move": "N by 4.11 Å", "move_over_0.5_Å": "2 N, 1 Zn and 1 O", "bonds_broken": "3 In–O and 1 Zn–O", "bonds_made": "1 Zn–O"}, "saddle": {"its_unstable_mode_moves_most": "N", "bonds": ["N–N at 1.103 Å"], "its_anions": [{"atom": "N", "its_metals_(and_how_many_O_each_has)": "In at 2.53 Å (4 O)", "Bader_charge_e": -0.03}, {"atom": "N", "its_metals_(and_how_many_O_each_has)": "Zn at 2.42 Å (4 O), Zn at 2.43 Å (4 O)", "Bader_charge_e": -0.09}], "atoms_within_3.5_Å_of_the_moving_N_xyz": "N 0.00 0.00 0.00; N -1.10 -0.02 0.02; Zn 0.27 0.49 2.35; Zn 0.27 2.32 -0.67; O -0.10 2.11 1.34; O -0.29 1.20 -2.29; O 1.08 -1.33 2.01; O -1.05 -2.28 -0.88; In -0.94 -0.79 -2.39; O -1.51 -0.30 2.32; O 0.88 -1.77 -2.63; In -0.71 -2.35 2.22", "imaginary_wavenumber_cm⁻¹": 112}, "end": {"it_is": "an N₂ molecule", "bonds": ["N–N at 1.096 Å"], "its_anions": [{"atom": "N", "its_metals_(and_how_many_O_each_has)": "Ga at 2.32 Å (4 O)", "Bader_charge_e": -0.1}, {"atom": "N", "its_metals_(and_how_many_O_each_has)": "In at 2.54 Å (4 O)", "Bader_charge_e": -0.04}]}, "end_over_the_start_eV": {"r²SCAN": 1.37, "HSE06": 1.3, "DD-PBE0": 1.29, "HISS": 1.21, "HSE06, relaxed": 1.29}, "barrier_eV": {"r²SCAN": 2.04, "HSE06": 1.98, "DD-PBE0": 1.97, "HISS": 1.96, "HSE06, relaxed": 1.96}, "barrier's_range_across_methods": {"eV": 0.08, "percent_of_their_mean": 4}, "zero-point_change_eV": 0.05, "rates": {"100 °C": {"prefactor_THz": 0.23, "log10_of_the_rate_per_second": {"r²SCAN": -16.1, "HSE06": -15.4, "DD-PBE0": -15.3, "HISS": -15.1, "HSE06, relaxed": -15.1}, "range_in_decades": 1.1}, "250 °C": {"prefactor_THz": 0.28, "log10_of_the_rate_per_second": {"r²SCAN": -8.2, "HSE06": -7.6, "DD-PBE0": -7.6, "HISS": -7.4, "HSE06, relaxed": -7.4}, "range_in_decades": 0.8}, "400 °C": {"prefactor_THz": 0.29, "log10_of_the_rate_per_second": {"r²SCAN": -3.8, "HSE06": -3.3, "DD-PBE0": -3.3, "HISS": -3.2, "HSE06, relaxed": -3.2}, "range_in_decades": 0.6}}}], "barriers_of_the_other_hops_that_were_found,_in_r²SCAN_at_the_lower_cutoff_eV": [2.44, 3.02, 3.15]}], "note_on_the_runs": "A run of rough relaxations has up to four, with the time of all and the steps of the longest.", "run_times": ["rough r²SCAN relaxations of a search, in our DFT code, 3 runs (170 atoms): 939 to 1,011 s each on 4 vCPUs (AMD EPYC, Intel Xeon).", "rough r²SCAN bands, with their saddles and descents, in our DFT code, 9 runs (170 atoms): 667 to 2,516 s each on 4 vCPUs (AMD EPYC, Intel Xeon).", "r²SCAN saddle search and single point, in our DFT code (170 atoms): 645 s on 8 vCPUs (Intel Xeon).", "single points in HSE06, DD-PBE0, HISS, with the search for lower states, in our DFT code, 2 runs (170 atoms): 40 s each on one H100.", "HSE06 saddle search and single point, in our DFT code (170 atoms): 34 s on one H100.", "r²SCAN relaxation and single point, in our DFT code (170 atoms): 271 s on 8 vCPUs (AMD EPYC).", "HSE06 relaxation and single point, in our DFT code (170 atoms): 29 s on one H100.", "the whole cell's rough r²SCAN force constants, by finite differences, in our DFT code, 2 runs (170 atoms): 15,382 to 18,083 s each on 4 vCPUs (AMD EPYC)."]}